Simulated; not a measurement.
{"formula": "YSb3O9", "space_group": "P2_1/m", "property": "orbital make-up of the electronic states", "method": {"name": "r²SCAN, with Löwdin's projections of the states", "program": "our DFT code", "known_error": "In our tests on 61 crystals, our DFT code and VASP agreed within 0.05 eV on a centre and 1 point on a share nine times in ten, but another choice of orbitals often changes a share by 10 to 60% of itself, and typically moves a centre by 0.1 eV, or by 0.3 for an early metal's d and 0.7 for a metal's p."}, "notes": ["Our DFT code projects the states on free atoms' orbitals, made orthogonal by Löwdin's method, and our own script averages over energy, so counts and shares are approximate.", "A shell's centre is the mean energy of the middle 80% of its filled states, over all its element's atoms, and its marks are the means around their 10% and 90% points. Its count includes its share of the bonds, so a formally empty shell has one too.", "What a shell has below the lowest energy that is counted, as in the 2s bands of N, O and F, is left out, so its count can be short.", "Energies are from the valence-band top, and states are counted down to −12 eV, or −17 for Sb 5s. A shell may have gaps between its marks, so its centre is a mean and needn't be a level. Weight in a distant band can pull a mark far out, and the centre too.", "The shares of the highest filled and the lowest empty state are means over any states that are degenerate with them. Those within 0.3 eV can differ, since a flatter band nearby can outweigh that state.", "The rest of the states lies in shells that aren't named, such as most elements' outer s, or in no orbital, as between the atoms. Most metals' empty p shells aren't projected on, so their neighbours' counts and shares take in part of that weight.", "The d shell of Y is wide enough to take in part of the neighbours' states, so its weight in the filled states can be too high.", "These states are calculated without spin–orbit coupling, which would split Sb 5p.", "The remaining notes are on the crystal's structure and ground state.", "The gap in r²SCAN is typically 20 to 30% too narrow, by our tests."], "caution": "The crystal's structure or ground state is in some doubt; see the notes after the results.", "values": {"filled_shells": {"Y 4d": {"electrons_per_atom": 1.1, "centre_eV": -3.36, "lower_mark_eV": -6.0, "upper_mark_eV": -1.8}, "Sb 5s": {"electrons_per_atom": 0.7, "centre_eV": -8.46, "lower_mark_eV": -10.0, "upper_mark_eV": -5.2}, "Sb 5p": {"electrons_per_atom": 1.1, "centre_eV": -4.98, "lower_mark_eV": -7.2, "upper_mark_eV": -2.7}, "O 2p": {"electrons_per_atom": 5.0, "centre_eV": -2.65, "lower_mark_eV": -6.3, "upper_mark_eV": -0.6}}, "shares_within_0.3_eV_of_the_valence_band_top_percent": {"O 2p": 97, "Sb 5p": 1, "the rest": 2}, "shares_within_0.3_eV_of_the_conduction_band_bottom_percent": {"Sb 5s": 39, "O 2p": 33, "Y 4d": 1, "Sb 5p": 1, "the rest": 27}, "shares_of_the_highest_filled_state_percent": {"O 2p": 97, "the rest": 2}, "shares_of_the_lowest_empty_state_percent": {"Sb 5s": 39, "O 2p": 31, "Y 4d": 1, "the rest": 29}}, "structure": {"cell": {"a": 5.32, "b": 7.409, "c": 8.081, "beta": 93.74}, "sites": [["Y", "2e", 0.0338, 0.25, 0.4347], ["Sb", "2a", 0, 0, 0], ["Sb", "4f", 0.4701, 0.0052, 0.6981], ["O", "2e", 0.1157, 0.25, 0.9844], ["O", "2e", 0.3375, 0.25, 0.6557], ["O", "2e", 0.4099, 0.25, 0.3097], ["O", "4f", 0.1444, 0.5615, 0.7797], ["O", "4f", 0.2632, 0.5408, 0.4719], ["O", "4f", 0.3227, 0.5661, 0.1135]], "relaxed_in": "r²SCAN", "starting_structure": "a guess, made by putting other elements into another crystal's structure, and relaxing or resizing it with learned potentials"}, "ground_state": {"method": "r²SCAN", "program": "our DFT code", "energy_above_hull_meV_per_atom": 0, "magnetic_order": "none"}, "notes_on_the_results": {"notes": ["The remaining notes are on the crystal's structure and ground state.", "Learned potentials relaxed some other structures of this formula and put them higher, and DFT didn't calculate them, so one may still be lower."]}, "run_times": {"this_property": ["Our DFT code, r²SCAN single point with density of states (26 atoms, 60 k-points, 616-point k-mesh for the density of states): 49 s on 16 vCPUs (AMD EPYC)."]}}